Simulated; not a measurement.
{"material": "P6₃/mmc C(0001) on C2/c Ta₂O₅(100)", "family": "metals on semiconductors and insulators", "design": {"substrate": "Ta2O5", "film": "C P6_3/mmc", "fit": 1}, "method": "One abrupt interface between two stoichiometric slabs in vacuum, at 0 K, with the film strained to the substrate. Indices are on the axes of each space group's standard setting. Each crystal was relaxed beforehand in r²SCAN+rVV10 in VASP. The learned potential PET-MAD ranked its faces and endings, and with D3 chose the arrangement, and but for magnetic metals and some other magnets set the film's thinning and inner displacements and each slab's far face, which DFT holds as they are. r²SCAN+rVV10 in our DFT code (PAW, 480 eV, dipole correction) relaxed up to 6 Å on each side of the interface, and the same atoms of each slab alone, for up to three pairs of endings. The values are those of the pair with the highest work of separation less the cost of its two cuts, which is the potential's less what the bare slabs gain in DFT. Band edges are those of the unstrained bulk crystals in HSE06, plus any spin–orbit shift from r²SCAN in VASP, lined up by the atoms' potentials in each slab's middle, and followed to the interface along any field there.", "check_against_measurements": {"summary": "The barriers were compared with published measurements on 249 pairs, whatever face was measured and with a pair's two barriers related by its measured gap, and were 0.45 eV off for electrons and 0.53 for holes (root mean square), with the largest misses on wide gaps. Their differences between two substrates under one metal beat predicting none, though for electrons only narrowly without the gaps of over 5 eV, but those between two metals on one substrate didn't: they were 0.44 eV off against 0.38, though 70% of those measured at 0.2 eV or more had the right sign. The works were compared with those of 62 pairs, mostly from liquid drops on ceramics or glass and then raised by 28% (the median by which the solid metals' calculated surface energies exceed their liquids' measured surface tensions), and were 0.76 J/m² too high on average, most of all on nitrides, SiC and diamond, and their differences were worse than predicting none (1.04 against 0.54 J/m²). The dipole is unchecked. Where two metals' barriers were calculated to differ by 0.65 eV or more, the measured difference was typically a third of that, so a ranking of metals is the calculation's, and may not hold in real contacts. The 25 electron barriers that were calculated at 0.6 eV or less, with 1.5 eV or more for holes, were 0.5 eV too low on average. About a fifth of the library was added after this comparison: most of its magnets, ordered alloys and semimetals, every crystal of over 24 atoms, and those with Pr, Nd or a noble gas. Eleven electron barriers with those metals, seven of them Cr's, were then 0.77 eV off, or 0.43 without Cr on BN, which was 2.2 eV too low. Three more were stopped unfinished.", "properties": {"electron barrier": {"bar": "missed, with an error in a change of substrate of 0.63 eV, against a bar of 0.40 and 1.31 for predicting no change", "least_change_taken_as_resolved": "0.65 eV"}, "hole barrier": {"bar": "missed, with an error in a change of substrate of 0.80 eV, against a bar of 0.40 and 1.71 for predicting no change", "least_change_taken_as_resolved": "0.8 eV"}}, "failed": {"a barrier's change between two metals on one substrate": "an error of 0.44 eV, against a bar of 0.40 and 0.38 for predicting no change", "work of separation": "an error in a change of 1.04 J/m², against a bar of 0.45 and 0.54 for predicting no change"}}, "known_limit": "Against measurements of liquid metals on crystals with a gap, this method's works of separation did worse than predicting no change. They are those of ideal, clean faces, and can be many times the measured ones, above all on diamond, SiC and nitrides. Our DFT code often warns that a k-mesh, which is shifted off Γ, lacks the crystal's symmetry. For 107 bulk crystals with that warning, the HSE06 gaps were within 0.1 eV of VASP's. Its effect on the slabs is untested.", "warnings": ["This is the B form of Ta₂O₅, which is made under pressure, and not the form of usual films.", "Nothing tests how far the two crystals would react in time, or whether this interface could be grown. Other faces, endings or oxygen contents can give very different values."], "caution": "Some of these results are doubtful; see the notes after them.", "substrate": {"formula": "Ta2O5", "space_group": "C2/c", "lattice_lengths_A": [12.798, 4.838, 5.511], "face": "(100)", "cells_in_the_ending": 1, "outer_planes_before_relaxing": "O₂, Ta₂ at 0.8 Å, O₂ at 1.2 Å, O₂ at 2.5 Å", "on_the_relaxed_bare_face": "each element's outermost atom lies at a depth of 0.0 Å for O and 0.8 Å for Ta", "hse06_gap_eV": 4.69, "r2scan_rvv10_gap_without_spin_orbit_coupling_eV": 3.68, "spin_orbit_coupling_included": true, "bare_ionisation_energy_eV": 8.86, "bare_electron_affinity_eV": 4.18}, "film": {"formula": "C", "space_group": "P6_3/mmc", "lattice_lengths_A": [2.456, 2.456, 6.64], "face": "(0001)", "cells_in_the_ending": 1, "outer_planes_before_relaxing": "C₂, C₂ at 3.3 Å", "note": "The lattice lengths are the unstrained crystal's, and the bare levels the strained film's.", "bare_work_function_eV": 4.15}, "fit": "16 cells of C(0001) on 3 of Ta₂O₅(100), with [11-20] along [010], in 80.0 Å² and 254 atoms; the film is strained by −1.5% and −2.8% in the plane and −0.1% along its normal", "values": {"electron_barrier_eV": 0.39, "hole_barrier_eV": 4.3, "work_of_separation_J_per_m2": 0.31, "shortest_distance_across_A": 2.83, "interface_dipole_eV": -0.41}, "standard_errors": {"electron_barrier_eV": 0.17, "hole_barrier_eV": 0.17, "interface_dipole_eV": 0.17}, "definitions": {"electron_barrier_eV": "The substrate's conduction edge less the Fermi level.", "hole_barrier_eV": "The Fermi level less the substrate's valence edge.", "work_of_separation_J_per_m2": "The energy to part the interface into two relaxed slabs, with the film still strained.", "shortest_distance_across_A": "The shortest distance between an atom of the substrate and one of the film.", "interface_dipole_eV": "How far joining raises the film's levels against the substrate's, from where a common vacuum level puts them.", "standard_errors": "Rough allowances for tied endings, a field in a slab, charge in r²SCAN's bands or a semimetal's gap on the k-mesh. They aren't statistical, and leave out the method's own error."}, "search": ["the learned potential PET-MAD, with D3's dispersion, relaxed 32 placings, and has a work of separation of 0.29 J/m² for this one", "Ta₂O₅ ends, before relaxing and in one cell of its face, in O₂, Ta₂ at 0.8 Å, O₂ at 1.2 Å, O₂ at 2.5 Å", "C ends, before relaxing and in one cell of its face, in C₂, C₂ at 3.3 Å"], "other_endings": [], "bonding": "shortest distance across 2.83 Å (C–O, the film's atom first); contacts within 1.17 times their covalent radii and 0.7 Å of both atoms' shortest: none", "structure": {"cell_A": [[4.838, 0.0, 0.0], [0.0, 16.533, 0.0], [0.0, 0.0, 46.08]], "symbols": "O O Ta Ta O O O O O O Ta Ta O O O O Ta Ta O O O O O O Ta Ta O O O O Ta Ta O O O O O O Ta Ta O O O O Ta Ta O O O O O O Ta Ta O O O O Ta Ta O O O O O O Ta Ta O O O O Ta Ta O O O O O O Ta Ta O O O O Ta Ta O O O O O O Ta Ta O O O O Ta Ta O O O O O O Ta Ta O O O O Ta Ta O O O O O O Ta Ta O O C C C C C C C C C C C C C C C C C C C C C C C C C C C C C C C C C C C C C C C C C C C C C C C C C C C C C C C C C C C C C C C C C C C C C C C C C C C C C C C C C C C C C C C C C C C C C C C C C C C C C C C C C C C C C C C C C C C C C C C C C C C C C C C C", "substrate_atoms": 126, "positions_from_the_learned_potential_A": [[0.14, 5.14, 7.1], [4.69, 2.39, 7.1], [1.07, 3.65, 7.91], [3.75, 0.89, 7.91], [2.27, 2.12, 7.92], [2.56, 4.88, 7.92], [4.34, 0.99, 9.71], [0.49, 3.74, 9.71], [2.7, 2.86, 11.04], [2.14, 0.11, 11.05], [3.64, 1.34, 11.44], [1.2, 4.09, 11.44], [4.49, 5.05, 12.25], [0.35, 2.29, 12.25], [2.77, 1.22, 13.36], [2.07, 3.98, 13.36], [3.61, 4.94, 14.17], [1.23, 2.19, 14.17], [4.56, 3.41, 14.56], [0.27, 0.66, 14.56], [1.96, 2.55, 15.91], [2.88, 5.3, 15.91], [0.27, 4.44, 17.25], [4.56, 1.68, 17.25], [1.23, 2.91, 17.64], [3.61, 0.15, 17.64], [2.07, 1.12, 18.45], [2.77, 3.88, 18.45], [0.35, 2.8, 19.57], [4.49, 0.05, 19.56], [1.2, 1.0, 20.37], [3.64, 3.75, 20.37], [2.14, 4.98, 20.77], [2.7, 2.23, 20.77], [4.33, 4.12, 22.13], [0.49, 1.37, 22.11], [2.56, 0.24, 23.89], [2.27, 2.99, 23.9], [3.76, 4.22, 23.92], [1.08, 1.47, 23.9], [4.69, 2.71, 24.75], [0.14, 5.48, 24.75], [0.14, 10.65, 7.1], [4.69, 7.9, 7.1], [1.07, 9.16, 7.91], [3.75, 6.4, 7.91], [2.27, 7.63, 7.92], [2.56, 10.39, 7.92], [4.34, 6.5, 9.71], [0.49, 9.25, 9.71], [2.7, 8.37, 11.04], [2.14, 5.62, 11.05], [3.64, 6.85, 11.44], [1.2, 9.61, 11.44], [4.49, 10.56, 12.25], [0.35, 7.8, 12.25], [2.77, 6.73, 13.36], [2.07, 9.49, 13.36], [3.61, 10.45, 14.17], [1.23, 7.7, 14.17], [4.56, 8.93, 14.56], [0.27, 6.17, 14.56], [1.96, 8.06, 15.91], [2.88, 10.81, 15.91], [0.27, 9.95, 17.25], [4.56, 7.19, 17.25], [1.23, 8.42, 17.64], [3.61, 5.66, 17.64], [2.07, 6.63, 18.45], [2.77, 9.39, 18.45], [0.35, 8.31, 19.57], [4.49, 5.56, 19.57], [1.2, 6.51, 20.37], [3.64, 9.26, 20.36], [2.14, 10.49, 20.77], [2.7, 7.74, 20.77], [4.36, 9.62, 22.09], [0.5, 6.87, 22.12], [2.55, 5.74, 23.92], [2.28, 8.5, 23.89], [3.77, 9.73, 23.87], [1.08, 6.98, 23.91], [4.7, 8.25, 24.73], [0.16, 10.99, 24.68], [0.14, 16.16, 7.1], [4.69, 13.41, 7.1], [1.07, 14.67, 7.91], [3.75, 11.91, 7.91], [2.27, 13.14, 7.92], [2.56, 15.9, 7.92], [4.34, 12.01, 9.71], [0.49, 14.76, 9.71], [2.7, 13.89, 11.04], [2.14, 11.13, 11.05], [3.64, 12.36, 11.44], [1.2, 15.12, 11.44], [4.49, 16.07, 12.25], [0.35, 13.31, 12.25], [2.77, 12.24, 13.36], [2.07, 15.0, 13.36], [3.61, 15.97, 14.17], [1.23, 13.21, 14.17], [4.56, 14.44, 14.56], [0.27, 11.68, 14.56], [1.96, 13.57, 15.91], [2.88, 16.33, 15.91], [0.27, 15.46, 17.25], [4.56, 12.7, 17.25], [1.23, 13.93, 17.64], [3.61, 11.17, 17.64], [2.07, 12.14, 18.45], [2.77, 14.9, 18.45], [0.35, 13.82, 19.56], [4.49, 11.07, 19.56], [1.2, 12.01, 20.35], [3.64, 14.77, 20.35], [2.14, 16.01, 20.77], [2.7, 13.25, 20.77], [4.36, 15.16, 22.08], [0.48, 12.39, 22.07], [2.57, 11.26, 23.88], [2.28, 14.02, 23.88], [3.76, 15.25, 23.86], [1.09, 12.49, 23.85], [4.69, 13.74, 24.66], [0.15, 16.49, 24.72], [4.3, 2.17, 38.98], [4.3, 0.79, 38.98], [4.33, 2.2, 35.44], [0.7, 1.52, 35.44], [4.31, 1.97, 31.96], [4.31, 0.61, 31.65], [4.28, 2.54, 28.48], [0.65, 1.85, 28.35], [3.09, 0.11, 38.98], [3.09, 15.26, 38.98], [3.12, 0.14, 35.44], [4.33, 15.98, 35.44], [3.1, 16.47, 31.47], [3.11, 15.11, 31.15], [3.07, 0.49, 28.02], [4.28, 16.34, 27.87], [1.88, 2.17, 38.98], [1.88, 0.79, 38.98], [1.91, 2.2, 35.44], [3.12, 1.52, 35.44], [1.89, 1.98, 31.96], [1.89, 0.61, 31.66], [1.87, 2.53, 28.48], [3.08, 1.85, 28.35], [0.67, 0.11, 38.98], [0.67, 15.26, 38.98], [0.7, 0.14, 35.44], [1.91, 15.98, 35.44], [0.68, 16.47, 31.47], [0.69, 15.11, 31.15], [0.65, 0.49, 28.03], [1.86, 16.35, 27.86], [4.3, 14.57, 38.98], [4.3, 13.19, 38.98], [4.33, 14.6, 35.44], [0.7, 13.92, 35.44], [4.31, 14.42, 31.01], [4.31, 13.03, 30.89], [4.28, 14.97, 27.6], [0.65, 14.28, 27.51], [3.09, 12.51, 38.98], [3.09, 11.13, 38.98], [3.12, 12.54, 35.44], [4.33, 11.85, 35.44], [3.1, 12.32, 30.9], [3.1, 10.94, 31.07], [3.08, 12.88, 27.41], [4.29, 12.18, 27.43], [1.88, 14.57, 38.98], [1.88, 13.19, 38.98], [1.91, 14.6, 35.44], [3.12, 13.92, 35.44], [1.89, 14.42, 31.01], [1.89, 13.02, 30.89], [1.86, 14.98, 27.59], [3.07, 14.28, 27.49], [0.67, 12.51, 38.98], [0.67, 11.13, 38.98], [0.7, 12.54, 35.44], [1.91, 11.85, 35.44], [0.68, 12.33, 30.9], [0.68, 10.94, 31.07], [0.66, 12.88, 27.42], [1.87, 12.18, 27.42], [4.3, 10.44, 38.98], [4.3, 9.06, 38.98], [4.33, 10.47, 35.44], [0.7, 9.78, 35.44], [4.31, 10.26, 31.22], [4.31, 8.9, 31.56], [4.28, 10.8, 27.57], [0.66, 10.11, 27.69], [3.09, 8.37, 38.98], [3.09, 6.99, 38.98], [3.12, 8.4, 35.44], [4.33, 7.72, 35.44], [3.1, 8.22, 31.73], [3.1, 6.85, 32.03], [3.08, 8.74, 28.0], [4.29, 8.07, 28.16], [1.88, 10.44, 38.98], [1.88, 9.06, 38.98], [1.91, 10.47, 35.44], [3.12, 9.78, 35.44], [1.89, 10.25, 31.23], [1.89, 8.9, 31.56], [1.86, 10.79, 27.56], [3.07, 10.11, 27.69], [0.67, 8.37, 38.98], [0.67, 6.99, 38.98], [0.7, 8.4, 35.44], [1.91, 7.72, 35.44], [0.68, 8.22, 31.74], [0.68, 6.85, 32.03], [0.66, 8.74, 27.99], [1.87, 8.06, 28.17], [4.3, 6.31, 38.98], [4.3, 4.93, 38.98], [4.33, 6.34, 35.44], [0.7, 5.65, 35.44], [4.31, 6.16, 32.13], [4.31, 4.76, 32.22], [4.29, 6.7, 28.46], [0.66, 6.01, 28.58], [3.09, 4.24, 38.98], [3.09, 2.86, 38.98], [3.12, 4.27, 35.44], [4.33, 3.58, 35.44], [3.1, 4.06, 32.21], [3.1, 2.66, 32.08], [3.08, 4.62, 28.68], [4.28, 3.92, 28.66], [1.88, 6.31, 38.98], [1.88, 4.93, 38.98], [1.91, 6.34, 35.44], [3.12, 5.65, 35.44], [1.89, 6.16, 32.13], [1.89, 4.76, 32.22], [1.87, 6.7, 28.47], [3.08, 6.01, 28.58], [0.67, 4.24, 38.98], [0.67, 2.86, 38.98], [0.7, 4.27, 35.44], [1.91, 3.58, 35.44], [0.68, 4.06, 32.21], [0.68, 2.66, 32.08], [0.66, 4.62, 28.68], [1.87, 3.92, 28.65]], "relaxed_positions_A": [[0.14, 5.14, 7.1], [4.69, 2.39, 7.1], [1.07, 3.65, 7.91], [3.75, 0.89, 7.91], [2.27, 2.12, 7.92], [2.56, 4.88, 7.92], [4.34, 0.99, 9.71], [0.49, 3.74, 9.71], [2.7, 2.86, 11.04], [2.14, 0.11, 11.05], [3.64, 1.34, 11.44], [1.2, 4.09, 11.44], [4.49, 5.05, 12.25], [0.35, 2.29, 12.25], [2.77, 1.22, 13.36], [2.07, 3.98, 13.36], [3.61, 4.94, 14.17], [1.23, 2.19, 14.17], [4.56, 3.41, 14.56], [0.27, 0.66, 14.56], [1.96, 2.55, 15.91], [2.88, 5.3, 15.91], [0.27, 4.44, 17.25], [4.56, 1.68, 17.25], [1.23, 2.91, 17.64], [3.61, 0.15, 17.64], [2.07, 1.12, 18.45], [2.77, 3.88, 18.45], [0.35, 2.81, 19.56], [4.49, 0.06, 19.56], [1.19, 1.02, 20.38], [3.65, 3.77, 20.38], [2.14, 5.0, 20.76], [2.7, 2.24, 20.76], [4.34, 4.11, 22.13], [0.49, 1.37, 22.12], [2.57, 0.26, 23.88], [2.26, 3.0, 23.89], [3.76, 4.22, 23.93], [1.07, 1.47, 23.91], [4.67, 2.69, 24.74], [0.16, 5.45, 24.74], [0.14, 10.65, 7.1], [4.69, 7.9, 7.1], [1.07, 9.16, 7.91], [3.75, 6.4, 7.91], [2.27, 7.63, 7.92], [2.56, 10.39, 7.92], [4.34, 6.5, 9.71], [0.49, 9.25, 9.71], [2.7, 8.37, 11.04], [2.14, 5.62, 11.05], [3.64, 6.85, 11.44], [1.2, 9.61, 11.44], [4.49, 10.56, 12.25], [0.35, 7.8, 12.25], [2.77, 6.73, 13.36], [2.07, 9.49, 13.36], [3.61, 10.45, 14.17], [1.23, 7.7, 14.17], [4.56, 8.93, 14.56], [0.27, 6.17, 14.56], [1.96, 8.06, 15.91], [2.88, 10.81, 15.91], [0.27, 9.95, 17.25], [4.56, 7.19, 17.25], [1.23, 8.42, 17.64], [3.61, 5.66, 17.64], [2.07, 6.63, 18.45], [2.77, 9.39, 18.45], [0.35, 8.32, 19.56], [4.49, 5.56, 19.57], [1.19, 6.53, 20.38], [3.64, 9.28, 20.37], [2.14, 10.5, 20.76], [2.7, 7.75, 20.76], [4.36, 9.6, 22.1], [0.49, 6.86, 22.13], [2.57, 5.74, 23.9], [2.26, 8.49, 23.87], [3.76, 9.72, 23.89], [1.07, 6.97, 23.92], [4.67, 8.2, 24.72], [0.2, 10.94, 24.62], [0.14, 16.16, 7.1], [4.69, 13.41, 7.1], [1.07, 14.67, 7.91], [3.75, 11.91, 7.91], [2.27, 13.14, 7.92], [2.56, 15.9, 7.92], [4.34, 12.01, 9.71], [0.49, 14.76, 9.71], [2.7, 13.89, 11.04], [2.14, 11.13, 11.05], [3.64, 12.36, 11.44], [1.2, 15.12, 11.44], [4.49, 16.07, 12.25], [0.35, 13.31, 12.25], [2.77, 12.24, 13.36], [2.07, 15.0, 13.36], [3.61, 15.97, 14.17], [1.23, 13.21, 14.17], [4.56, 14.44, 14.56], [0.27, 11.68, 14.56], [1.96, 13.57, 15.91], [2.88, 16.33, 15.91], [0.27, 15.46, 17.25], [4.56, 12.7, 17.25], [1.23, 13.93, 17.64], [3.61, 11.17, 17.64], [2.07, 12.14, 18.45], [2.77, 14.9, 18.45], [0.35, 13.83, 19.56], [4.49, 11.07, 19.56], [1.2, 12.03, 20.36], [3.64, 14.79, 20.37], [2.13, 16.02, 20.76], [2.7, 13.26, 20.76], [4.35, 15.17, 22.09], [0.5, 12.38, 22.08], [2.61, 11.26, 23.84], [2.25, 14.04, 23.85], [3.75, 15.25, 23.88], [1.1, 12.48, 23.87], [4.65, 13.69, 24.59], [0.17, 16.46, 24.69], [4.25, 1.96, 38.46], [4.25, 0.58, 38.46], [4.27, 1.99, 34.93], [0.65, 1.3, 34.93], [4.28, 1.91, 31.62], [4.28, 0.55, 31.33], [4.28, 2.6, 28.36], [0.65, 1.91, 28.21], [3.04, -0.11, 38.46], [3.04, 15.04, 38.46], [3.06, -0.08, 34.93], [4.27, 15.77, 34.93], [3.07, 16.4, 31.15], [3.07, 15.04, 30.82], [3.08, 0.56, 27.87], [4.28, 16.41, 27.7], [1.83, 1.96, 38.46], [1.83, 0.58, 38.46], [1.86, 1.99, 34.93], [3.06, 1.3, 34.93], [1.86, 1.92, 31.62], [1.86, 0.55, 31.33], [1.86, 2.6, 28.35], [3.07, 1.92, 28.21], [0.62, -0.11, 38.46], [0.62, 15.04, 38.46], [0.65, -0.08, 34.93], [1.86, 15.77, 34.93], [0.65, 16.4, 31.15], [0.65, 15.04, 30.82], [0.66, 0.55, 27.87], [1.87, 16.41, 27.69], [4.25, 14.36, 38.46], [4.25, 12.98, 38.46], [4.27, 14.39, 34.93], [0.65, 13.7, 34.93], [4.28, 14.36, 30.68], [4.28, 12.96, 30.55], [4.29, 15.04, 27.39], [0.66, 14.35, 27.28], [3.04, 12.29, 38.46], [3.04, 10.91, 38.46], [3.06, 12.32, 34.93], [4.27, 11.63, 34.93], [3.07, 12.26, 30.56], [3.07, 10.88, 30.74], [3.08, 12.96, 27.16], [4.28, 12.26, 27.2], [1.83, 14.36, 38.46], [1.83, 12.98, 38.46], [1.86, 14.39, 34.93], [3.06, 13.7, 34.93], [1.86, 14.36, 30.68], [1.86, 12.96, 30.55], [1.86, 15.05, 27.38], [3.08, 14.36, 27.26], [0.62, 12.29, 38.46], [0.62, 10.91, 38.46], [0.65, 12.32, 34.93], [1.86, 11.63, 34.93], [0.65, 12.27, 30.56], [0.65, 10.88, 30.74], [0.65, 12.96, 27.18], [1.86, 12.25, 27.17], [4.25, 10.23, 38.46], [4.25, 8.84, 38.46], [4.27, 10.25, 34.93], [0.65, 9.57, 34.93], [4.28, 10.19, 30.89], [4.28, 8.84, 31.24], [4.28, 10.87, 27.35], [0.65, 10.18, 27.47], [3.04, 8.16, 38.46], [3.04, 6.78, 38.46], [3.06, 8.19, 34.93], [4.27, 7.5, 34.93], [3.07, 8.16, 31.41], [3.07, 6.79, 31.67], [3.07, 8.81, 27.78], [4.28, 8.14, 27.97], [1.83, 10.23, 38.46], [1.83, 8.84, 38.46], [1.86, 10.25, 34.93], [3.06, 9.57, 34.93], [1.86, 10.2, 30.89], [1.86, 8.84, 31.24], [1.86, 10.86, 27.32], [3.07, 10.17, 27.45], [0.62, 8.16, 38.46], [0.62, 6.78, 38.46], [0.65, 8.19, 34.93], [1.86, 7.5, 34.93], [0.66, 8.16, 31.41], [0.65, 6.79, 31.67], [0.65, 8.81, 27.79], [1.86, 8.13, 27.96], [4.25, 6.09, 38.46], [4.25, 4.71, 38.46], [4.27, 6.12, 34.93], [0.65, 5.44, 34.93], [4.28, 6.09, 31.76], [4.28, 4.7, 31.84], [4.28, 6.77, 28.28], [0.65, 6.08, 28.41], [3.04, 4.03, 38.46], [3.04, 2.64, 38.46], [3.06, 4.05, 34.93], [4.27, 3.37, 34.93], [3.07, 4.0, 31.84], [3.07, 2.6, 31.72], [3.07, 4.69, 28.53], [4.28, 3.99, 28.52], [1.83, 6.09, 38.46], [1.83, 4.71, 38.46], [1.86, 6.12, 34.93], [3.06, 5.44, 34.93], [1.86, 6.09, 31.76], [1.86, 4.7, 31.84], [1.86, 6.77, 28.28], [3.07, 6.09, 28.41], [0.62, 4.03, 38.46], [0.62, 2.64, 38.46], [0.65, 4.05, 34.93], [1.86, 3.37, 34.93], [0.65, 4.0, 31.84], [0.65, 2.61, 31.73], [0.65, 4.69, 28.53], [1.86, 3.99, 28.52]], "largest_force_eV_per_A": 0.084}, "notes_on_the_results": {"warnings": ["C has few states at its Fermi level, which its faces, strain or doping can therefore move, and it's calculated without spin–orbit coupling. On this k-mesh its slab shows a gap of 0.35 eV, within which that level is unsure, and the standard errors allow half of it.", "Alone, the slab of C has rearranged, moving an atom of C by 1.2 Å. Its bare levels are that slab's, and the work is measured against it."]}, "run_times": ["structure search with the learned potential PET-MAD and D3 (254 atoms): 1,053 s on 16 vCPUs (AMD EPYC).", "r²SCAN+rVV10 potentials and edges of a bulk crystal in our DFT code (14 atoms): 9 s on 16 vCPUs (Intel Xeon).", "HSE06 band edges of a bulk crystal in our DFT code (14 atoms): 10 s on 16 vCPUs (AMD EPYC).", "r²SCAN+rVV10 relaxation of a slab in our DFT code, 3 runs (126 to 254 atoms): 133 to 1,928 s each on 16 vCPUs (AMD EPYC).", "r²SCAN+rVV10 single point of a slab in our DFT code, 2 runs (126 to 254 atoms): 144 to 470 s each on 60 vCPUs (AMD EPYC, Intel Xeon).", "r²SCAN+rVV10 single point of a slab in our DFT code (128 atoms): 121 s on 16 vCPUs (AMD EPYC)."]}